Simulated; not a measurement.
{"formula": "Ru4Al3P", "space_group": "Pmmm", "property": "Bader charges", "method": {"name": "r²SCAN, with Bader's analysis of the density", "program": "our DFT code", "known_error": "In our tests on over 100 crystals, our DFT code's and VASP's mean charges of an element differed by 0.01 e in the median, and by about 0.3 e at most, in perchlorates, where our DFT code's match a calculation with all the electrons."}, "notes": ["Sites are numbered by element in the order of the structure's list, and are given only where an element's atoms differ by 0.05 e or more.", "A Bader charge is not an oxidation state: in a salt it's usually smaller, and in an alloy it also counts how the atoms share the space.", "Our own script averages the atoms' charges, and gives any maximum of the density on a bond between two like atoms of a non-metal or metalloid to those atoms.", "Electrons between the atoms, as in an electride, count as an atom's unless the density has a maximum there."], "structure": {"cell": {"a": 2.952, "b": 4.203, "c": 8.33}, "sites": [["Ru", "1a", 0, 0, 0], ["Ru", "1c", 0, 0, 0.5], ["Ru", "2r", 0, 0.5, 0.2714], ["Al", "1f", 0.5, 0.5, 0], ["Al", "2s", 0.5, 0, 0.2433], ["P", "1h", 0.5, 0.5, 0.5]], "relaxed_in": "r²SCAN", "starting_structure": "a guess, made by putting other elements into another crystal's structure, and relaxing or resizing it with learned potentials"}, "values": {"mean_charges_e": {"Ru": -1.52, "Al": 2.09, "P": -0.19}, "charges_of_unlike_sites_e": {"Ru1": -2.54, "Ru2": -0.85, "Ru3": -1.35, "Al1": 2.01, "Al2": 2.13}, "mean_basin_volumes_Å3": {"Ru": 19.2, "Al": 4.9, "P": 12.1}}, "ground_state": {"method": "r²SCAN", "program": "our DFT code", "energy_above_hull_meV_per_atom": 10, "magnetic_order": "none"}, "run_times": {"this_property": ["Our DFT code, r²SCAN single point with Bader charges (8 atoms, 840 k-points): 31 s on 4 vCPUs (AMD EPYC)."]}}